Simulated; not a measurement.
{"material": "R-3m KPrS₂(10-14) on F-43m TaRuSb(100)", "family": "junctions of semiconductors and insulators", "design": {"substrate": "TaRuSb", "film": "KPrS2", "fit": 1}, "method": "One abrupt interface between two stoichiometric slabs in vacuum, at 0 K, with the film strained to the substrate. Indices are on the axes of each space group's standard setting. Each crystal was relaxed beforehand in r²SCAN+rVV10 in VASP. The learned potential PET-MAD ranked its faces and endings, and with D3 chose the arrangement, and but for magnetic metals and some other magnets set the film's thinning and inner displacements and each slab's far face, which DFT holds as they are. r²SCAN+rVV10 in our DFT code (PAW, 480 eV, dipole correction) relaxed up to 6 Å on each side of the interface, and the same atoms of each slab alone, for up to three pairs of endings. The values are those of the pair with the highest work of separation less the cost of its two cuts, which is the potential's less what the bare slabs gain in DFT. Band edges are those of the unstrained bulk crystals in HSE06, plus any spin–orbit shift from r²SCAN in VASP, lined up by the atoms' potentials in each slab's middle, and followed to the interface along any field there.", "check_against_measurements": {"summary": "The valence offsets were compared with published measurements on 103 pairs, whatever face was measured, and the conduction offsets on 40, many of them derived from measured gaps. They were 0.91 and 0.93 eV off (root mean square). Half of the valence offsets were within 0.38 eV, but 19 missed by over 1 eV, and the worst by 3.9 eV. Sorted afterwards, those with a face that is said to be made neutral by a partly filled plane, or with a warning of a field, did no better than predicting no change, and those with a gap of over 6 eV were about 1.2 eV off. The work and the dipole are unchecked. About a fifth of the library was added after this comparison: most of its magnets, ordered alloys and semimetals, every crystal of over 24 atoms, and those with Pr, Nd or a noble gas.", "properties": {"valence offset": {"bar": "missed, with a mean error in a change of 0.92 eV, against a bar of 0.35 and 1.76 for predicting no change", "least_change_taken_as_resolved": "0.95 eV"}, "conduction offset": {"bar": "missed, with a mean error in a change of 0.70 eV, against a bar of 0.35 and 1.42 for predicting no change", "least_change_taken_as_resolved": "0.95 eV"}}}, "known_limit": "Our DFT code often warns that a k-mesh, which is shifted off Γ, lacks the crystal's symmetry. For 107 bulk crystals with that warning, the HSE06 gaps were within 0.1 eV of VASP's. Its effect on the slabs is untested.", "warnings": ["The 4f electrons of Pr are held in the core, as for a trivalent atom, by pslibrary's PAW files with an added f projector that was set by agreement with VASP.", "In real KPrS₂, 4f levels can lie inside this gap, which may then be narrower, and neither code has them.", "Nothing tests how far the two crystals would react in time, or whether this interface could be grown. Other faces, endings or oxygen contents can give very different values."], "caution": "Some of these results are doubtful; see the notes after them.", "substrate": {"formula": "TaRuSb", "space_group": "F-43m", "lattice_lengths_A": [6.141, 6.141, 6.141], "face": "(100)", "cells_in_the_ending": 2, "outer_planes_before_relaxing": "Ru, Ta₂Sb₂ at 1.5 Å", "on_the_relaxed_bare_face": "each element's outermost atom lies at a depth of 0.0 Å for Ru, 1.0 Å for Sb and 1.3 Å for Ta", "hse06_gap_eV": 1.25, "r2scan_rvv10_gap_without_spin_orbit_coupling_eV": 0.86, "spin_orbit_coupling_included": true, "bare_ionisation_energy_eV": 4.64, "bare_electron_affinity_eV": 3.39}, "film": {"formula": "KPrS2", "space_group": "R-3m", "lattice_lengths_A": [4.207, 4.207, 21.896], "face": "(10-14)", "cells_in_the_ending": 1, "outer_planes_before_relaxing": "KPrS, S at 0.3 Å", "on_the_relaxed_bare_face": "each element's outermost atom lies at a depth of 0.0 Å for S, 0.0 Å for K and 0.3 Å for Pr", "note": "The lattice lengths are the unstrained crystal's, and the bare levels the strained film's.", "hse06_gap_eV": 3.08, "r2scan_rvv10_gap_without_spin_orbit_coupling_eV": 2.54, "spin_orbit_coupling_included": true, "bare_ionisation_energy_eV": 5.44, "bare_electron_affinity_eV": 2.36}, "fit": "2 cells of KPrS₂(10-14) on 4 of TaRuSb(100), with [1-210] along [01-1], in 75.4 Å² and 144 atoms; the film is strained by +3.2% and −0.9% in the plane and −0.2% along its normal", "values": {"valence_offset_eV": -2.13, "conduction_offset_eV": -0.3, "work_of_separation_J_per_m2": 1.53, "shortest_distance_across_A": 2.55, "interface_dipole_eV": -1.33, "alignment": "staggered (type II), with the lower conduction edge in KPrS₂ and the higher valence edge in TaRuSb"}, "standard_errors": {}, "definitions": {"valence_offset_eV": "The film's valence edge less the substrate's.", "conduction_offset_eV": "The film's conduction edge less the substrate's.", "work_of_separation_J_per_m2": "The energy to part the interface into two relaxed slabs, with the film still strained.", "shortest_distance_across_A": "The shortest distance between an atom of the substrate and one of the film.", "interface_dipole_eV": "How far joining raises the film's levels against the substrate's, from where a common vacuum level puts them."}, "search": ["the learned potential PET-MAD, with D3's dispersion, relaxed 32 placings, and has a work of separation of 1.44 J/m² for this one", "TaRuSb(100) is made neutral by a partly filled outer plane, and ends, before relaxing and in 2 cells of its face, in Ru, Ta₂Sb₂ at 1.5 Å", "KPrS₂ ends, before relaxing and in one cell of its face, in KPrS, S at 0.3 Å", "the potential has no spin, and was given La in place of Pr"], "other_endings": [], "bonding": "shortest distance across 2.55 Å (S–Ru, the film's atom first); contacts within 1.17 times their covalent radii and 0.7 Å of both atoms' shortest: S–Ru 5.3 per nm² at 2.55–2.63 Å, S–Ta 5.3 per nm² at 2.63–2.89 Å, Pr–Ru 2.7 per nm² at 2.91 Å, Pr–Sb 2.7 per nm² at 3.10–3.13 Å, K–Ru 2.7 per nm² at 3.13–3.18 Å, K–Sb 2.7 per nm² at 3.22–3.24 Å", "structure": {"cell_A": [[0.0, 8.684, 0.0], [-8.684, 0.0, 0.0], [0.0, 0.0, 56.0]], "symbols": "Ru Ta Sb Ta Sb Ru Ru Ta Sb Ta Sb Ru Ru Ta Sb Ta Sb Ru Ru Ta Sb Ta Sb Ru Ru Ta Sb Ta Sb Ru Ru Ta Sb Ta Sb Ru Ru Ta Sb Ta Sb Ru Ru Ta Sb Ta Sb Ru Ru Ta Sb Ta Sb Ru Ru Ta Sb Ta Sb Ru Ru Ta Sb Ta Sb Ru Ru Ta Sb Ta Sb Ru Ru Ta Sb Ta Sb Ru Ru Ta Sb Ta Sb Ru Ru Ta Sb Ta Sb Ru Ru Ta Sb Ta Sb Ru S K Pr S S K Pr S S K Pr S S K Pr S S K Pr S S K Pr S S K Pr S S K Pr S S K Pr S S K Pr S S K Pr S S K Pr S", "substrate_atoms": 96, "positions_from_the_learned_potential_A": [[-8.68, 6.51, 7.51], [-2.03, 6.51, 8.85], [-0.0, 4.07, 8.52], [-2.31, 2.17, 8.85], [-0.0, 0.27, 8.52], [-2.17, 4.34, 10.28], [-6.51, 4.34, 10.27], [-0.0, 0.02, 11.76], [-2.18, 2.17, 11.82], [-0.0, 4.33, 11.76], [-6.51, 2.17, 11.82], [-0.0, 6.51, 13.32], [-0.0, 2.17, 13.32], [-2.17, 6.51, 14.85], [-8.68, 4.34, 14.85], [-2.17, 2.17, 14.85], [-0.0, 0.0, 14.85], [-2.17, 4.34, 16.39], [-6.51, 4.34, 16.39], [-8.68, 0.0, 17.92], [-2.17, 2.17, 17.92], [-8.68, 4.34, 17.92], [-6.51, 2.17, 17.92], [-8.68, 6.51, 19.46], [-8.68, 2.17, 19.46], [-6.51, 2.17, 20.99], [-8.68, 4.34, 20.99], [-2.17, 2.17, 20.99], [-8.68, 0.0, 20.99], [-2.17, 4.34, 22.53], [-6.51, 4.34, 22.53], [-8.68, 0.0, 24.06], [-2.17, 2.17, 24.06], [-0.0, 4.34, 24.06], [-6.51, 2.17, 24.06], [-8.68, 6.51, 25.6], [-8.68, 2.17, 25.6], [-6.51, 2.17, 27.13], [-8.68, 4.34, 27.13], [-2.17, 2.17, 27.09], [-8.68, 0.0, 27.13], [-2.16, 4.34, 28.62], [-6.52, 4.34, 28.66], [-0.0, 8.68, 30.21], [-2.28, 2.17, 30.09], [-8.68, 4.35, 30.21], [-6.39, 2.17, 30.19], [-0.04, 2.17, 31.44], [-4.34, 2.17, 7.51], [-6.38, 2.17, 8.85], [-4.34, 8.41, 8.52], [-6.66, 6.51, 8.85], [-4.34, 4.61, 8.52], [-6.51, 8.68, 10.28], [-2.17, 0.0, 10.27], [-4.34, 4.36, 11.76], [-6.52, 6.51, 11.82], [-4.34, 8.67, 11.76], [-2.17, 6.51, 11.82], [-4.34, 2.17, 13.32], [-4.34, 6.51, 13.32], [-6.51, 2.17, 14.85], [-4.34, 0.0, 14.85], [-6.51, 6.51, 14.85], [-4.34, 4.34, 14.85], [-6.51, 0.0, 16.39], [-2.17, 0.0, 16.39], [-4.34, 4.34, 17.92], [-6.51, 6.51, 17.92], [-4.34, 0.0, 17.92], [-2.17, 6.51, 17.92], [-4.34, 2.17, 19.46], [-4.34, 6.51, 19.46], [-2.17, 6.51, 20.99], [-4.34, 0.0, 20.99], [-6.51, 6.51, 20.99], [-4.34, 4.34, 20.99], [-6.51, 0.0, 22.53], [-2.17, 0.0, 22.53], [-4.34, 4.34, 24.06], [-6.51, 6.51, 24.06], [-4.34, 0.0, 24.06], [-2.17, 6.51, 24.06], [-4.34, 2.17, 25.6], [-4.34, 6.51, 25.6], [-2.17, 6.51, 27.09], [-4.35, 8.68, 27.13], [-6.52, 6.51, 27.13], [-4.35, 4.34, 27.13], [-6.52, 0.0, 28.65], [-2.16, 0.0, 28.62], [-4.34, 4.32, 30.18], [-6.66, 6.51, 30.18], [-4.33, 0.02, 30.18], [-2.04, 6.51, 30.07], [-4.3, 6.51, 31.38], [-7.48, 2.16, 48.49], [-5.06, 4.33, 48.43], [-0.6, 4.33, 48.24], [-2.59, 6.51, 48.2], [-0.78, 4.34, 45.45], [-7.07, 2.17, 45.34], [-2.77, 2.17, 45.35], [-4.69, 4.34, 45.19], [-2.86, 2.16, 42.44], [-0.44, 4.33, 42.28], [-4.79, 4.33, 42.28], [-6.71, 6.51, 42.13], [-4.86, 4.33, 39.41], [-2.44, 2.16, 39.26], [-6.79, 2.16, 39.26], [-0.03, 4.33, 39.11], [-6.9, 2.16, 36.36], [-4.49, 4.39, 36.23], [-0.14, 4.32, 36.23], [-2.05, 6.51, 36.07], [-0.18, 4.22, 33.02], [-6.67, 6.53, 33.41], [-1.98, 6.5, 33.19], [-4.16, 4.43, 32.85], [-7.48, 6.51, 48.49], [-5.06, 8.68, 48.43], [-0.6, 8.68, 48.24], [-2.59, 2.17, 48.2], [-0.78, 8.68, 45.45], [-7.07, 6.51, 45.34], [-2.77, 6.51, 45.35], [-4.69, 8.68, 45.19], [-2.86, 6.51, 42.44], [-0.44, 8.68, 42.28], [-4.79, 8.68, 42.28], [-6.71, 2.16, 42.13], [-4.86, 8.68, 39.41], [-2.44, 6.51, 39.26], [-6.79, 6.51, 39.26], [-0.03, 8.68, 39.11], [-6.92, 6.51, 36.37], [-4.49, 8.62, 36.23], [-0.14, 0.02, 36.23], [-2.1, 2.17, 36.07], [-0.19, 0.12, 33.02], [-6.28, 2.17, 33.43], [-2.42, 2.16, 33.22], [-4.16, 8.58, 32.84]], "relaxed_positions_A": [[-8.68, 6.51, 7.51], [-2.03, 6.51, 8.85], [-0.0, 4.07, 8.52], [-2.31, 2.17, 8.85], [-0.0, 0.27, 8.52], [-2.17, 4.34, 10.28], [-6.51, 4.34, 10.27], [-0.0, 0.02, 11.76], [-2.18, 2.17, 11.82], [-0.0, 4.33, 11.76], [-6.51, 2.17, 11.82], [0.0, 6.51, 13.32], [0.0, 2.17, 13.32], [-2.17, 6.51, 14.85], [-8.68, 4.34, 14.85], [-2.17, 2.17, 14.85], [0.0, 0.0, 14.85], [-2.17, 4.34, 16.39], [-6.51, 4.34, 16.39], [-8.68, 0.0, 17.92], [-2.17, 2.17, 17.92], [-8.68, 4.34, 17.92], [-6.51, 2.17, 17.92], [-8.68, 6.51, 19.46], [-8.68, 2.17, 19.46], [-6.51, 2.17, 20.99], [-8.68, 4.34, 20.99], [-2.17, 2.17, 20.99], [-8.68, 0.0, 20.99], [-2.17, 4.34, 22.53], [-6.51, 4.34, 22.53], [-8.68, 0.0, 24.06], [-2.17, 2.17, 24.06], [0.0, 4.34, 24.06], [-6.51, 2.17, 24.06], [-8.68, 6.51, 25.6], [-8.68, 2.17, 25.6], [-6.51, 2.17, 27.16], [-8.67, 4.34, 27.13], [-2.17, 2.17, 27.11], [-8.67, -0.0, 27.13], [-2.16, 4.33, 28.63], [-6.52, 4.33, 28.67], [-0.0, 8.7, 30.25], [-2.28, 2.17, 30.11], [-8.69, 4.32, 30.25], [-6.38, 2.17, 30.25], [-0.07, 2.17, 31.49], [-4.34, 2.17, 7.51], [-6.38, 2.17, 8.85], [-4.34, 8.41, 8.52], [-6.66, 6.51, 8.85], [-4.34, 4.61, 8.52], [-6.51, 8.68, 10.28], [-2.17, 0.0, 10.27], [-4.34, 4.36, 11.76], [-6.52, 6.51, 11.82], [-4.34, 8.67, 11.76], [-2.17, 6.51, 11.82], [-4.34, 2.17, 13.32], [-4.34, 6.51, 13.32], [-6.51, 2.17, 14.85], [-4.34, 0.0, 14.85], [-6.51, 6.51, 14.85], [-4.34, 4.34, 14.85], [-6.51, 0.0, 16.39], [-2.17, 0.0, 16.39], [-4.34, 4.34, 17.92], [-6.51, 6.51, 17.92], [-4.34, 0.0, 17.92], [-2.17, 6.51, 17.92], [-4.34, 2.17, 19.46], [-4.34, 6.51, 19.46], [-2.17, 6.51, 20.99], [-4.34, 0.0, 20.99], [-6.51, 6.51, 20.99], [-4.34, 4.34, 20.99], [-6.51, 0.0, 22.53], [-2.17, 0.0, 22.53], [-4.34, 4.34, 24.06], [-6.51, 6.51, 24.06], [-4.34, 0.0, 24.06], [-2.17, 6.51, 24.06], [-4.34, 2.17, 25.6], [-4.34, 6.51, 25.6], [-2.16, 6.51, 27.11], [-4.35, 8.68, 27.13], [-6.52, 6.51, 27.16], [-4.35, 4.34, 27.13], [-6.52, 0.01, 28.67], [-2.16, 0.01, 28.63], [-4.33, 4.33, 30.23], [-6.65, 6.51, 30.23], [-4.33, 0.01, 30.23], [-2.04, 6.51, 30.09], [-4.27, 6.51, 31.41], [-7.6, 2.17, 48.44], [-5.17, 4.34, 48.38], [-0.71, 4.34, 48.19], [-2.71, 6.51, 48.15], [-0.9, 4.34, 45.4], [-7.18, 2.17, 45.29], [-2.88, 2.17, 45.3], [-4.81, 4.34, 45.14], [-2.98, 2.17, 42.39], [-0.56, 4.34, 42.23], [-4.9, 4.34, 42.23], [-6.83, 6.51, 42.08], [-4.97, 4.34, 39.36], [-2.56, 2.17, 39.21], [-6.9, 2.17, 39.21], [-0.14, 4.34, 39.06], [-6.95, 2.17, 36.38], [-4.52, 4.38, 36.18], [-0.2, 4.32, 36.17], [-2.12, 6.51, 36.06], [-0.15, 4.22, 33.13], [-6.65, 6.51, 33.45], [-1.96, 6.51, 33.19], [-4.15, 4.41, 32.86], [-7.6, 6.51, 48.44], [-5.17, 8.68, 48.38], [-0.71, 8.68, 48.19], [-2.71, 2.17, 48.15], [-0.9, 8.68, 45.4], [-7.18, 6.51, 45.29], [-2.88, 6.51, 45.3], [-4.81, 8.69, 45.14], [-2.98, 6.51, 42.39], [-0.56, 8.68, 42.23], [-4.9, 8.68, 42.23], [-6.83, 2.17, 42.08], [-4.97, 8.68, 39.36], [-2.56, 6.51, 39.21], [-6.9, 6.51, 39.21], [-0.14, 8.68, 39.06], [-6.97, 6.51, 36.38], [-4.52, 8.64, 36.18], [-0.2, 0.02, 36.17], [-2.13, 2.17, 36.09], [-0.15, 0.12, 33.13], [-6.28, 2.17, 33.48], [-2.4, 2.17, 33.23], [-4.15, 8.61, 32.85]], "largest_force_eV_per_A": 0.036}, "notes_on_the_results": {"warnings": ["Alone, the slab of TaRuSb has states deep in its gap, as a face that isn't fully reconstructed does. Its bare levels, the dipole and the work may therefore be far from a real surface's, and so may the line-up where the crystals hardly bond.", "The joined cell has next to no gap in r²SCAN, so the offsets depend on how the states there are filled."]}, "run_times": ["structure search with the learned potential PET-MAD and D3 (144 atoms): 235 s on 16 vCPUs (AMD EPYC).", "r²SCAN+rVV10 potentials and edges of a bulk crystal in our DFT code, 2 runs (3 to 4 atoms): 5 s each on 16 vCPUs (AMD EPYC).", "HSE06 band edges of a bulk crystal in our DFT code (3 atoms): 8 s on 16 vCPUs (AMD EPYC).", "HSE06 band edges of a bulk crystal in our DFT code (4 atoms): 12 s on 16 vCPUs (AMD EPYC).", "r²SCAN+rVV10 relaxation of a slab in our DFT code, 3 runs (48 to 144 atoms): 76 to 503 s each on 16 vCPUs (AMD EPYC, Intel Xeon).", "r²SCAN+rVV10 single point of a slab in our DFT code (144 atoms): 300 s on 60 vCPUs (AMD EPYC).", "r²SCAN+rVV10 single point of a slab in our DFT code, 2 runs (48 to 96 atoms): 56 to 248 s each on 16 vCPUs (AMD EPYC)."]}